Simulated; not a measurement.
{"material": "I4/mcm Co₂B(101) on Immm CsO(011)", "family": "metals on semiconductors and insulators", "design": {"substrate": "CsO", "film": "Co2B", "fit": 1}, "method": "One abrupt interface between two stoichiometric slabs in vacuum, at 0 K, with the film strained to the substrate. Indices are on the axes of each space group's standard setting. Each crystal was relaxed beforehand in r²SCAN+rVV10 in VASP. The learned potential PET-MAD ranked its faces and endings, and with D3 chose the arrangement, and but for magnetic metals and some other magnets set the film's thinning and inner displacements and each slab's far face, which DFT holds as they are. r²SCAN+rVV10 in our DFT code (PAW, 480 eV, dipole correction) relaxed up to 6 Å on each side of the interface, and the same atoms of each slab alone, for up to three pairs of endings. The values are those of the pair with the highest work of separation less the cost of its two cuts, which is the potential's less what the bare slabs gain in DFT. Band edges are those of the unstrained bulk crystals in HSE06, plus any spin–orbit shift from r²SCAN in VASP, lined up by the atoms' potentials in each slab's middle, and followed to the interface along any field there.", "check_against_measurements": {"summary": "The barriers were compared with published measurements on 249 pairs, whatever face was measured and with a pair's two barriers related by its measured gap, and were 0.45 eV off for electrons and 0.53 for holes (root mean square), with the largest misses on wide gaps. Their differences between two substrates under one metal beat predicting none, though for electrons only narrowly without the gaps of over 5 eV, but those between two metals on one substrate didn't: they were 0.44 eV off against 0.38, though 70% of those measured at 0.2 eV or more had the right sign. The works were compared with those of 62 pairs, mostly from liquid drops on ceramics or glass and then raised by 28% (the median by which the solid metals' calculated surface energies exceed their liquids' measured surface tensions), and were 0.76 J/m² too high on average, most of all on nitrides, SiC and diamond, and their differences were worse than predicting none (1.04 against 0.54 J/m²). The dipole is unchecked. Where two metals' barriers were calculated to differ by 0.65 eV or more, the measured difference was typically a third of that, so a ranking of metals is the calculation's, and may not hold in real contacts. The 25 electron barriers that were calculated at 0.6 eV or less, with 1.5 eV or more for holes, were 0.5 eV too low on average. About a fifth of the library was added after this comparison: most of its magnets, ordered alloys and semimetals, every crystal of over 24 atoms, and those with Pr, Nd or a noble gas. Eleven electron barriers with those metals, seven of them Cr's, were then 0.77 eV off, or 0.43 without Cr on BN, which was 2.2 eV too low. Three more were stopped unfinished.", "properties": {"electron barrier": {"bar": "missed, with an error in a change of substrate of 0.63 eV, against a bar of 0.40 and 1.31 for predicting no change", "least_change_taken_as_resolved": "0.65 eV"}, "hole barrier": {"bar": "missed, with an error in a change of substrate of 0.80 eV, against a bar of 0.40 and 1.71 for predicting no change", "least_change_taken_as_resolved": "0.8 eV"}}, "failed": {"a barrier's change between two metals on one substrate": "an error of 0.44 eV, against a bar of 0.40 and 0.38 for predicting no change", "work of separation": "an error in a change of 1.04 J/m², against a bar of 0.45 and 0.54 for predicting no change"}}, "known_limit": "Against measurements of liquid metals on crystals with a gap, this method's works of separation did worse than predicting no change. They are those of ideal, clean faces, and can be many times the measured ones, above all on diamond, SiC and nitrides. Our DFT code often warns that a k-mesh, which is shifted off Γ, lacks the crystal's symmetry. For 107 bulk crystals with that warning, the HSE06 gaps were within 0.1 eV of VASP's. Its effect on the slabs is untested.", "warnings": ["Nothing tests how far the two crystals would react in time, or whether this interface could be grown. Other faces, endings or oxygen contents can give very different values."], "caution": "Some of these results are doubtful; see the notes after them.", "substrate": {"formula": "CsO", "space_group": "Immm", "lattice_lengths_A": [4.281, 6.384, 7.485], "face": "(011)", "cells_in_the_ending": 1, "outer_planes_before_relaxing": "Cs, O at 0.6 Å, O at 1.8 Å, Cs at 2.4 Å", "on_the_relaxed_bare_face": "each element's outermost atom lies at a depth of 0.0 Å for Cs and 0.7 Å for O", "hse06_gap_eV": 3.23, "r2scan_rvv10_gap_without_spin_orbit_coupling_eV": 2.08, "spin_orbit_coupling_included": true, "bare_ionisation_energy_eV": 2.47, "bare_electron_affinity_eV": -0.76}, "film": {"formula": "Co2B", "space_group": "I4/mcm", "lattice_lengths_A": [4.914, 4.914, 4.244], "face": "(101)", "cells_in_the_ending": 1, "outer_planes_before_relaxing": "CoB, Co at 0.5 Å, CoB at 1.7 Å, Co at 2.1 Å", "on_the_relaxed_bare_face": "each element's outermost atom lies at a depth of 0.0 Å for Co and 0.3 Å for B", "note": "The lattice lengths are the unstrained crystal's, and the bare levels the strained film's.", "bare_work_function_eV": 4.53}, "fit": "4 cells of Co₂B(101) on 3 of CsO(011), with [11-1] along [31-1], in 63.2 Å² and 132 atoms; the film is strained by +0.1% and −1.1% in the plane and +0.5% along its normal", "values": {"electron_barrier_eV": 2.45, "hole_barrier_eV": 0.77, "work_of_separation_J_per_m2": 0.49, "shortest_distance_across_A": 3.37, "interface_dipole_eV": 2.83}, "standard_errors": {"electron_barrier_eV": 0.2, "hole_barrier_eV": 0.2, "interface_dipole_eV": 0.2}, "definitions": {"electron_barrier_eV": "The substrate's conduction edge less the Fermi level.", "hole_barrier_eV": "The Fermi level less the substrate's valence edge.", "work_of_separation_J_per_m2": "The energy to part the interface into two relaxed slabs, with the film still strained.", "shortest_distance_across_A": "The shortest distance between an atom of the substrate and one of the film.", "interface_dipole_eV": "How far joining raises the film's levels against the substrate's, from where a common vacuum level puts them.", "standard_errors": "Rough allowances for tied endings, a field in a slab, charge in r²SCAN's bands or a semimetal's gap on the k-mesh. They aren't statistical, and leave out the method's own error."}, "search": ["the learned potential PET-MAD, with D3's dispersion, relaxed 32 placings, and has a work of separation of 0.64 J/m² for this one", "CsO ends, before relaxing and in one cell of its face, in Cs, O at 0.6 Å, O at 1.8 Å, Cs at 2.4 Å", "Co₂B ends, before relaxing and in one cell of its face, in CoB, Co at 0.5 Å, CoB at 1.7 Å, Co at 2.1 Å", "the potential has no spin, and was given Ni in place of Co", "in the search, ferromagnetic Co₂B kept its bulk's structure throughout"], "other_endings": [], "bonding": "shortest distance across 3.37 Å (Co–Cs, the film's atom first); contacts within 1.17 times their covalent radii and 0.7 Å of both atoms' shortest: Co–Cs 12.7 per nm² at 3.37–4.28 Å, B–Cs 3.2 per nm² at 3.73–3.75 Å", "structure": {"cell_A": [[-6.421, -4.919, 0.0], [6.421, -4.919, 0.0], [0.0, 0.0, 44.8]], "symbols": "Cs O O Cs Cs O O Cs Cs O O Cs Cs O O Cs Cs O O Cs Cs O O Cs Cs O O Cs Cs O O Cs Cs O O Cs Cs O O Cs Cs O O Cs Cs O O Cs Co B Co Co B Co Co B Co Co B Co Co B Co Co B Co Co B Co Co B Co Co B Co Co B Co Co B Co Co B Co Co B Co Co B Co Co B Co Co B Co Co B Co Co B Co Co B Co Co B Co Co B Co Co B Co Co B Co Co B Co Co B Co Co B Co Co B Co Co B Co", "substrate_atoms": 48, "positions_from_the_learned_potential_A": [[-2.16, -3.34, 7.08], [4.26, -5.18, 7.8], [-0.02, -4.17, 8.91], [-0.01, -1.16, 9.56], [-0.0, -4.02, 12.02], [0.0, -1.01, 12.66], [-0.0, -0.03, 13.8], [-2.14, -1.94, 14.44], [-2.14, -4.8, 16.88], [-2.14, -1.78, 17.51], [4.28, -5.73, 18.66], [0.0, -2.71, 19.29], [4.32, -5.57, 21.81], [0.05, -2.59, 22.35], [0.07, -1.57, 23.41], [-2.06, -3.37, 24.43], [2.12, -3.34, 7.08], [-4.3, -5.18, 7.8], [4.26, -4.17, 8.91], [-2.15, -6.08, 9.56], [4.28, -4.02, 12.02], [-2.14, -5.93, 12.66], [-2.14, -4.95, 13.8], [2.14, -1.94, 14.44], [2.14, -4.8, 16.88], [2.14, -1.78, 17.51], [-4.28, -5.73, 18.66], [-2.14, -7.63, 19.29], [-4.21, -5.56, 21.8], [-2.08, -7.53, 22.3], [-2.07, -6.55, 23.4], [2.19, -3.36, 24.35], [-0.02, -8.26, 7.08], [-0.02, -5.18, 7.8], [-4.3, -4.17, 8.91], [2.13, -6.08, 9.56], [-4.28, -4.02, 12.02], [2.14, -5.93, 12.66], [2.14, -4.95, 13.8], [0.0, -6.86, 14.44], [0.0, -9.72, 16.88], [0.0, -6.7, 17.51], [0.0, -5.73, 18.66], [2.14, -7.63, 19.29], [0.06, -5.57, 21.83], [2.2, -7.55, 22.3], [2.2, -6.58, 23.41], [0.05, -8.4, 24.38], [1.57, -1.62, 37.72], [-3.54, -4.91, 37.46], [0.97, -9.0, 37.2], [-3.48, -3.28, 36.11], [-2.17, -4.91, 35.85], [-4.08, -5.74, 35.58], [-5.32, -4.08, 34.5], [5.62, -4.91, 34.23], [-2.7, -4.08, 33.97], [-3.94, -5.74, 32.88], [-5.85, -4.91, 32.62], [1.88, -8.19, 32.35], [-2.57, -4.08, 31.27], [-4.48, -4.91, 31.0], [0.04, -9.0, 30.74], [2.01, -8.19, 29.65], [-3.11, -4.91, 29.39], [-5.01, -5.74, 29.12], [0.17, -9.0, 28.04], [-1.73, -4.91, 27.77], [-3.64, -4.08, 27.51], [-1.64, -4.08, 37.72], [-0.33, -2.45, 37.46], [4.18, -6.54, 37.2], [-0.27, -0.82, 36.11], [1.04, -2.45, 35.85], [-0.87, -3.28, 35.58], [-2.1, -1.62, 34.5], [2.41, -7.37, 34.23], [0.51, -1.62, 33.97], [-0.73, -3.28, 32.88], [-2.64, -2.45, 32.62], [5.09, -5.74, 32.35], [0.64, -1.62, 31.27], [-1.27, -2.45, 31.0], [3.25, -6.54, 30.74], [5.22, -5.74, 29.65], [0.1, -2.45, 29.39], [-1.8, -3.28, 29.12], [3.38, -6.54, 28.04], [1.48, -2.45, 27.77], [-0.43, -1.62, 27.51], [4.78, -4.08, 37.72], [-0.33, -7.37, 37.46], [-2.24, -6.54, 37.2], [-0.27, -5.74, 36.11], [1.04, -7.37, 35.85], [-0.87, -8.19, 35.58], [-2.1, -6.54, 34.5], [2.41, -2.45, 34.23], [0.51, -6.54, 33.97], [-0.73, -8.19, 32.88], [-2.64, -7.37, 32.62], [-1.33, -5.74, 32.35], [0.64, -6.54, 31.27], [-1.27, -7.37, 31.0], [-3.17, -6.54, 30.74], [-1.2, -5.74, 29.65], [0.1, -7.37, 29.39], [-1.8, -8.19, 29.12], [-3.04, -6.54, 28.04], [1.48, -7.37, 27.77], [-0.43, -6.54, 27.51], [1.57, -6.54, 37.72], [2.88, -4.91, 37.46], [0.97, -4.08, 37.2], [2.94, -3.28, 36.11], [4.25, -4.91, 35.85], [2.35, -5.74, 35.58], [1.11, -4.08, 34.5], [-0.8, -4.91, 34.23], [3.72, -4.08, 33.97], [2.48, -5.74, 32.88], [0.57, -4.91, 32.62], [1.88, -3.28, 32.35], [3.85, -4.08, 31.27], [1.94, -4.91, 31.0], [0.04, -4.08, 30.74], [2.01, -3.28, 29.65], [3.32, -4.91, 29.39], [1.41, -5.74, 29.12], [0.17, -4.08, 28.04], [4.69, -4.91, 27.77], [2.78, -4.08, 27.51]], "relaxed_positions_A": [[-2.16, -3.34, 7.08], [4.26, -5.18, 7.8], [-0.02, -4.17, 8.91], [-0.01, -1.16, 9.56], [0.0, -4.02, 12.02], [0.0, -1.01, 12.66], [0.0, -0.03, 13.8], [-2.14, -1.94, 14.44], [-2.14, -4.8, 16.88], [-2.14, -1.78, 17.51], [4.28, -5.73, 18.66], [0.0, -2.71, 19.29], [4.33, -5.58, 21.78], [0.05, -2.59, 22.4], [0.05, -1.55, 23.43], [-2.05, -3.43, 24.4], [2.12, -3.34, 7.08], [-4.3, -5.18, 7.8], [4.26, -4.17, 8.91], [-2.15, -6.08, 9.56], [4.28, -4.02, 12.02], [-2.14, -5.93, 12.66], [-2.14, -4.95, 13.8], [2.14, -1.94, 14.44], [2.14, -4.8, 16.88], [2.14, -1.78, 17.51], [-4.28, -5.73, 18.66], [-2.14, -7.63, 19.29], [-4.23, -5.56, 21.78], [-2.09, -7.51, 22.36], [-2.08, -6.52, 23.42], [2.18, -3.42, 24.32], [-0.02, -8.26, 7.08], [-0.02, -5.18, 7.8], [-4.3, -4.17, 8.91], [2.13, -6.08, 9.56], [-4.28, -4.02, 12.02], [2.14, -5.93, 12.66], [2.14, -4.95, 13.8], [0.0, -6.86, 14.44], [0.0, -9.72, 16.88], [0.0, -6.7, 17.51], [0.0, -5.73, 18.66], [2.14, -7.63, 19.29], [0.05, -5.57, 21.79], [2.19, -7.53, 22.38], [2.19, -6.54, 23.42], [0.04, -8.43, 24.36], [1.59, -1.63, 37.7], [-3.53, -4.91, 37.44], [0.99, -9.0, 37.18], [-3.46, -3.28, 36.09], [-2.15, -4.91, 35.83], [-4.06, -5.74, 35.56], [-5.3, -4.08, 34.47], [5.64, -4.91, 34.21], [-2.69, -4.08, 33.95], [-3.93, -5.74, 32.86], [-5.83, -4.91, 32.6], [1.89, -8.2, 32.33], [-2.55, -4.08, 31.24], [-4.46, -4.91, 30.98], [0.05, -9.0, 30.73], [2.03, -8.17, 29.67], [-3.09, -4.92, 29.36], [-5.0, -5.74, 29.09], [0.17, -9.0, 28.01], [-1.8, -4.91, 27.84], [-3.71, -4.09, 27.57], [-1.62, -4.08, 37.7], [-0.32, -2.45, 37.44], [4.2, -6.54, 37.18], [-0.25, -0.82, 36.09], [1.06, -2.45, 35.83], [-0.85, -3.28, 35.56], [-2.09, -1.63, 34.47], [2.43, -7.37, 34.21], [0.52, -1.63, 33.95], [-0.72, -3.28, 32.86], [-2.62, -2.45, 32.6], [5.1, -5.74, 32.33], [0.66, -1.62, 31.24], [-1.25, -2.45, 30.98], [3.27, -6.54, 30.73], [5.24, -5.73, 29.64], [0.13, -2.46, 29.34], [-1.79, -3.28, 29.08], [3.38, -6.55, 27.99], [1.42, -2.45, 27.84], [-0.45, -1.6, 27.53], [4.8, -4.08, 37.7], [-0.32, -7.37, 37.44], [-2.22, -6.54, 37.18], [-0.25, -5.74, 36.09], [1.06, -7.37, 35.83], [-0.85, -8.2, 35.56], [-2.09, -6.54, 34.47], [2.43, -2.45, 34.21], [0.52, -6.54, 33.95], [-0.72, -8.2, 32.86], [-2.62, -7.37, 32.6], [-1.32, -5.74, 32.33], [0.66, -6.54, 31.24], [-1.25, -7.37, 30.98], [-3.15, -6.54, 30.73], [-1.18, -5.72, 29.66], [0.13, -7.38, 29.35], [-1.79, -8.2, 29.08], [-3.04, -6.54, 27.99], [1.41, -7.37, 27.84], [-0.46, -6.51, 27.55], [1.59, -6.54, 37.7], [2.9, -4.91, 37.44], [0.99, -4.08, 37.18], [2.96, -3.28, 36.09], [4.27, -4.91, 35.83], [2.36, -5.74, 35.56], [1.12, -4.08, 34.47], [-0.78, -4.91, 34.21], [3.73, -4.08, 33.95], [2.49, -5.74, 32.86], [0.59, -4.91, 32.6], [1.89, -3.28, 32.33], [3.87, -4.08, 31.24], [1.96, -4.91, 30.98], [0.05, -4.08, 30.73], [2.03, -3.26, 29.67], [3.33, -4.92, 29.36], [1.42, -5.74, 29.09], [0.17, -4.08, 28.0], [4.63, -4.91, 27.82], [2.73, -4.07, 27.58]], "largest_force_eV_per_A": 0.048}, "notes_on_the_results": {"warnings": ["The Fermi level has reached r²SCAN's own valence band, whose carriers hold it back, so the barriers are less sure. The edges are read just behind the relaxed atoms."]}, "run_times": ["structure search with the learned potential PET-MAD and D3 (132 atoms): 281 s on 16 vCPUs (AMD EPYC).", "r²SCAN+rVV10 potentials and edges of a bulk crystal in our DFT code (4 atoms): 12 s on 16 vCPUs (AMD EPYC).", "HSE06 band edges of a bulk crystal in our DFT code (4 atoms): 8 s on 16 vCPUs (AMD EPYC).", "r²SCAN+rVV10 relaxation of a slab in our DFT code, 3 runs (48 to 132 atoms): 43 to 2,022 s each on 16 vCPUs (AMD EPYC).", "r²SCAN+rVV10 single point of a slab in our DFT code (132 atoms): 1,138 s on 60 vCPUs (Intel Xeon).", "r²SCAN+rVV10 single point of a slab in our DFT code, 2 runs (48 to 84 atoms): 39 to 83 s each on 16 vCPUs (AMD EPYC).", "r²SCAN+rVV10 single point of a slab in our DFT code, with no result as it stopped with an error, 2 runs: 635 to 662 s each on 16 vCPUs (AMD EPYC)."]}